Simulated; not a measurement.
{"film": "amorphous SnO₂", "defect": "an oxygen vacancy", "series": "Oxygen vacancies in amorphous SnO₂, from site to site", "method": "Plane-wave PAW DFT in our DFT code, at the one k-point (¼, ¼, ¼) and at the film's own fixed lattice. r²SCAN found the structures, with the middle of a smooth cutoff at 330 eV in the searches and then at 540 eV. HSE06, DD-PBE0 and HISS are single points at those structures, at 510 eV. DD-PBE0 has 1/ε∞ = 0.259 of exact exchange, by the film's calculated ε∞, and HISS is a double range-separated hybrid. An even number of electrons was relaxed without spin, and then tested for a lower magnetic state in r²SCAN, but in the hybrids only at saddles with a narrow gap. \"HSE06, relaxed\" is no single point, but has each structure converged again in HSE06. At each charge DFT relaxed starting structures about the site, and for a full shell that stayed there a learned potential proposed more. The lowest form at the site was taken, which needn't be the lowest in the cell. Where hops were searched, it then settled, step by step, into any lower minimum that it reaches with its electrons kept, either over less than 0.2 eV or, if that minimum is no hop away, by a way no higher than its lowest hop. Values are for the settled form unless they say otherwise. A vacancy lies at that O site of the perfect film which is left over when all O are matched to those by the least movement, so it can move while trapped electrons stay on some of the same metals. An ionised one often settles at another site, and its main level then includes that move. Annealing, which wasn't done, would let an ionised one find lower sites and the glass close up further about it, and so raise its levels. Where no other start held two electrons, some moved metals or an O by 1 to 3 Å to make room for them, and how fast such a form arises is unknown. A hop moves an O or H by over 1.5 Å to another site, or changes what an H is bonded to. It keeps any trapped electrons at every minimum and saddle on its way, and in r²SCAN has a barrier back of at least 0.15 eV. Its barrier is r²SCAN's highest saddle over the start, with no zero-point energy or correction for images. Where it has several, those within 0.1 eV of that one were tested too, and some lower ones, as where its prefactor is large. Its rate adds the waiting time over any of them that lengthens the wait by a quarter or more in some method. An untested one may still be the slowest. A rate is along that one way, and counts no time in any minimum but the start. A hop's end may fall further. A single hop may be undone, so these aren't the activation energies of diffusion. Climbing-image nudged elastic bands (NEBs) ran towards the likeliest neighbouring minima. A saddle was sought at each hump, and any that converged was relaxed down both sides, until saddles, or NEBs with no hump, joined the two ends, or a few rounds had run. The lowest hops found are given, with each sort of end in turn. Rates are from harmonic transition-state theory with quantum modes and no thermal expansion, times Skodje and Truhlar's tunnelling factor for a parabolic barrier. A prefactor is one saddle's rate divided by exp(−barrier/kT), so it includes the zero-point energy, which the barrier leaves out. Every method's rate has r²SCAN's prefactor, in which any other mode within 15 cm⁻¹ of zero counts as 15. The modes are the whole cell's, at the lower cutoff. Structures and charges are r²SCAN's. A metal counts as bonded to O and to H within 2.6 and 2.35 Å for Sn. A bond to O is broken or made if it passes that by 0.15 Å on both sides. Coordinates are in Å from the O, the vacant site, the H or the middle of two H.", "film's_making": "The film is modelled by 6 cubic and periodic cells of 156 atoms, with no surface and no hydrogen of their own. They're fully oxidised (Sn at +4), so no cation dopes them, and they have no carriers. A learned potential cooled each from a melt, at 30 K/ps from 1,900 to 700 K, at no pressure. r²SCAN relaxed the cells to zero pressure, though a cube keeps a shear stress, mostly of 1 to 2 GPa, and aged them: it put a vacancy (neutral, and +2) or a proton at each O, or a hydride beside each metal atom, relaxed, undid that and relaxed again, and kept forms that were over 0.04 eV lower with no O–O or metal–metal bond. A wider search can still find lower ones. A sputtered or ALD film isn't made so, and its structure may differ.", "known_errors": "A random sample of defects was repeated, across some tens of amorphous oxides of In or Sn with various other cations. At the same structures, 55 r²SCAN barriers differed in VASP by 0.04 eV (root mean square; 5% of their mean). Against the RPA at the same structures, 227 barriers differed by 14% of their mean in r²SCAN, 8% in HSE06, 7% in DD-PBE0 and 18% in HISS (root mean squares). On average r²SCAN's were 7% lower, and HISS's 7% higher. The following tests are of the same methods in amorphous In–Ga–Zn oxides, and not in this film. At 34 sites r²SCAN's search was repeated with twice the effort and another seed. Of their 50 lowest barriers, 37 stayed within 0.05 eV. The rest moved by a median of 24%, and three several-fold, mostly as the defect began in another form. At the full cutoff and with opposite finite differences, 12 hops' r²SCAN prefactors moved by 0.08 of a decade (root mean square; 20%), but the harmonic approximation itself wasn't tested. Converged again in cells eight times as large, in r²SCAN at the lower cutoff, 61 barriers moved by 0.10 eV (root mean square; 12% of their mean), and most where the defect rearranges the film widely. Nine more had saddles whose filled level lay over r²SCAN's conduction edge or within 0.3 eV of it, and at least four of those ionised. Even with their electrons kept at the defect, the nine fell by 25% on average (17% in HSE06 at those structures), and two by over 75%. ", "lab_check": "Nothing that this method gives for defects in this film has been checked against measurements. Against six measured amorphous oxides with Sn or Mg, HSE06's gaps were on average 31% too narrow, and HISS's and DD-PBE0's 12 and 15% off (root mean squares). What follows is of the same method in oxides of In, Ga and Zn alone. We found no measured barrier or rate that is known to be this defect's, so these values are unchecked. Models of films' anneals and transistors' drift that were built on like calculations have missed their tests against measurements.", "cell": {"atoms": "Sn52 O104", "side_Å": 12.57, "film's_density_g/cm³": 6.41}, "site": "cell 5, site 87 (Sn3), an O that was chosen at random, apart from its cell's others", "charges": [{"charge": "+2", "start": {"vacant_O_site_in_the_perfect_film,_which_isn't_the_chosen_one": {"its_metals_(and_how_many_O_each_has)": "Sn at 2.12 Å (6 O), Sn at 2.18 Å (6 O), Sn at 2.21 Å (6 O), Sn at 2.52 Å (6 O)", "Bader_charge_e": -1.3, "electron's_potential_energy_over_the_mean_at_O_eV": 0.35}}, "search": "22 relaxations at neighbouring places, 24 NEBs and 25 saddles", "hops": [{"hop": "the vacancy moves", "found_by": "the search from cell 5, site 114 (Sn3), which reached this same start", "saddles_on_the_way": 3, "film's_change": {"furthest_move": "O by 3.05 Å", "move_over_0.5_Å": "5 O and 2 Sn", "bonds_broken": "6 Sn–O", "bonds_made": "8 Sn–O"}, "saddle": {"its_unstable_mode_moves_most": "O", "moving_O's_metals": "Sn at 1.94 Å (5 O), Sn at 2.04 Å (6 O)", "atoms_within_3.5_Å_of_the_moving_O_xyz": "O 0.00 0.00 0.00; Sn -0.87 -0.71 1.59; Sn 1.34 1.11 -1.07; O 0.99 -0.53 -2.37; O -2.66 -0.34 0.75; O 2.77 0.61 0.31; O -1.97 -1.48 -1.62; Sn -2.81 0.29 -1.23; O 1.34 2.80 0.48; O -1.52 1.09 2.58; O 0.25 2.50 -2.01; O -0.58 -3.29 -0.31; O 0.05 -0.83 3.32", "imaginary_wavenumber_cm⁻¹": 76}, "end": {"metals_about_the_emptied_site": "Sn3"}, "end_over_the_start_eV": {"r²SCAN": 0.22, "HSE06": 0.25, "DD-PBE0": 0.24, "HISS": 0.23, "HSE06, relaxed": 0.21}, "barrier_eV": {"r²SCAN": 0.93, "HSE06": 0.94, "DD-PBE0": 0.94, "HISS": 0.9, "HSE06, relaxed": 0.92}, "barrier's_range_across_methods": {"eV": 0.04, "percent_of_their_mean": 4}, "zero-point_change_eV": -0.02, "other_saddles_that_slow_it": [{"over_r²SCAN's_highest_eV": {"r²SCAN": -0.02, "HSE06": 0.03, "DD-PBE0": 0.04, "HISS": 0.11}, "imaginary_wavenumber_cm⁻¹": 66, "zero-point_change_eV": -0.03, "prefactor_THz": {"100 °C": 23.0, "250 °C": 21.0, "400 °C": 21.0}}], "rates": {"100 °C": {"prefactor_THz": 18.0, "log10_of_the_rate_per_second": {"r²SCAN": 0.6, "HSE06": 0.0, "DD-PBE0": 0.0, "HISS": -0.4, "HSE06, relaxed": 0.3}, "range_in_decades": 1.0}, "250 °C": {"prefactor_THz": 18.0, "log10_of_the_rate_per_second": {"r²SCAN": 4.1, "HSE06": 3.8, "DD-PBE0": 3.7, "HISS": 3.5, "HSE06, relaxed": 3.9}, "range_in_decades": 0.6}, "400 °C": {"prefactor_THz": 18.0, "log10_of_the_rate_per_second": {"r²SCAN": 6.1, "HSE06": 5.8, "DD-PBE0": 5.8, "HISS": 5.6, "HSE06, relaxed": 5.9}, "range_in_decades": 0.5}}, "notes": ["Its rates count the other saddle given too, while the barrier and the prefactor beside them are those of r²SCAN's highest alone. A height over it is from single points at both saddles, as the search left them, with spin tested only at a narrow gap. Relaxed HSE06 takes HSE06's."]}, {"hop": "the vacancy moves", "saddles_on_the_way": 3, "film's_change": {"furthest_move": "O by 2.90 Å", "move_over_0.5_Å": "6 O and 2 Sn", "bonds_broken": "7 Sn–O", "bonds_made": "6 Sn–O"}, "saddle": {"its_unstable_mode_moves_most": "O", "moving_O's_metals": "Sn at 1.93 Å (5 O), Sn at 2.08 Å (6 O)", "atoms_within_3.5_Å_of_the_moving_O_xyz": "O 0.00 0.00 0.00; Sn 0.96 0.98 -1.36; Sn -0.74 -1.75 0.86; O -0.49 -0.39 2.45; O -2.43 -0.60 0.76; Sn -1.73 1.09 1.80; O 2.23 1.10 1.28; O -0.42 -2.85 -0.73; O 0.10 0.22 -2.99; O 0.89 2.85 -0.39; O 2.83 0.28 -1.16; Sn 3.02 -0.69 0.59; Sn 1.32 0.53 3.02; O 0.04 2.14 2.65", "imaginary_wavenumber_cm⁻¹": 119}, "end": {"metals_about_the_emptied_site": "Sn2"}, "end_over_the_start_eV": {"r²SCAN": 0.37, "HSE06": 0.41, "DD-PBE0": 0.41, "HISS": 0.42, "HSE06, relaxed": 0.4}, "barrier_eV": {"r²SCAN": 0.99, "HSE06": 1.06, "DD-PBE0": 1.07, "HISS": 1.14, "HSE06, relaxed": 1.05}, "barrier's_range_across_methods": {"eV": 0.15, "percent_of_their_mean": 14}, "zero-point_change_eV": -0.03, "rates": {"100 °C": {"prefactor_THz": 18.0, "log10_of_the_rate_per_second": {"r²SCAN": -0.2, "HSE06": -1.1, "DD-PBE0": -1.1, "HISS": -2.2, "HSE06, relaxed": -1.0}, "range_in_decades": 2.0}, "250 °C": {"prefactor_THz": 17.0, "log10_of_the_rate_per_second": {"r²SCAN": 3.6, "HSE06": 3.0, "DD-PBE0": 3.0, "HISS": 2.2, "HSE06, relaxed": 3.1}, "range_in_decades": 1.4}, "400 °C": {"prefactor_THz": 16.0, "log10_of_the_rate_per_second": {"r²SCAN": 5.8, "HSE06": 5.3, "DD-PBE0": 5.2, "HISS": 4.6, "HSE06, relaxed": 5.3}, "range_in_decades": 1.1}}}, {"hop": "the vacancy moves", "saddles_on_the_way": 2, "film's_change": {"furthest_move": "O by 1.87 Å", "move_over_0.5_Å": "2 O and 1 Sn", "bonds_broken": "4 Sn–O", "bonds_made": "4 Sn–O"}, "saddle": {"its_unstable_mode_moves_most": "O", "moving_O's_metals": "Sn at 2.01 Å (6 O), Sn at 2.10 Å (6 O)", "atoms_within_3.5_Å_of_the_moving_O_xyz": "O 0.00 0.00 0.00; Sn 0.14 1.03 -1.72; Sn -1.38 -1.17 1.07; O -2.66 0.38 0.73; O -0.40 -0.41 2.77; O -0.16 -0.98 -2.66; O -0.62 2.74 -0.41; O 2.41 -0.73 1.44; O -0.32 -2.85 0.48; O 1.91 -1.98 -1.32; Sn 0.03 -2.71 -1.56; O -1.84 1.31 -2.16; Sn 0.27 2.83 1.33; O 1.94 0.69 -2.48; Sn 2.93 1.15 0.82; O 1.65 1.66 2.38", "imaginary_wavenumber_cm⁻¹": 68}, "end": {"metals_about_the_emptied_site": "Sn3"}, "end_over_the_start_eV": {"r²SCAN": 0.82, "HSE06": 0.92, "DD-PBE0": 0.94, "HISS": 1.04, "HSE06, relaxed": 0.91}, "barrier_eV": {"r²SCAN": 1.03, "HSE06": 1.13, "DD-PBE0": 1.14, "HISS": 1.26, "HSE06, relaxed": 1.12}, "barrier's_range_across_methods": {"eV": 0.23, "percent_of_their_mean": 21}, "zero-point_change_eV": -0.05, "rates": {"100 °C": {"prefactor_THz": 39.0, "log10_of_the_rate_per_second": {"r²SCAN": -0.3, "HSE06": -1.7, "DD-PBE0": -1.8, "HISS": -3.5, "HSE06, relaxed": -1.6}, "range_in_decades": 3.2}, "250 °C": {"prefactor_THz": 33.0, "log10_of_the_rate_per_second": {"r²SCAN": 3.6, "HSE06": 2.6, "DD-PBE0": 2.5, "HISS": 1.3, "HSE06, relaxed": 2.7}, "range_in_decades": 2.3}, "400 °C": {"prefactor_THz": 31.0, "log10_of_the_rate_per_second": {"r²SCAN": 5.8, "HSE06": 5.0, "DD-PBE0": 4.9, "HISS": 4.0, "HSE06, relaxed": 5.1}, "range_in_decades": 1.8}}}, {"hop": "the vacancy moves", "saddles_on_the_way": 3, "film's_change": {"furthest_move": "O by 2.48 Å", "move_over_0.5_Å": "6 O and 2 Sn", "bonds_broken": "7 Sn–O", "bonds_made": "8 Sn–O"}, "saddle": {"its_unstable_mode_moves_most": "O", "moving_O's_metals": "Sn at 2.00 Å (5 O), Sn at 2.22 Å (6 O), Sn at 2.53 Å (6 O), Sn at 2.59 Å (6 O)", "atoms_within_3.5_Å_of_the_moving_O_xyz": "O 0.00 0.00 0.00; Sn -1.36 -1.46 0.00; Sn 2.17 -0.25 -0.38; O 1.75 1.74 0.34; Sn 0.97 1.09 2.07; Sn 0.11 1.57 -2.06; O 2.07 -0.57 1.69; O -2.82 -0.01 -0.03; O -0.05 -2.62 1.17; O 1.86 0.68 -2.10; O -1.60 2.08 -1.31; O -0.63 2.37 1.80; Sn -2.30 1.97 0.51; O -1.07 -2.42 -1.67; O 2.16 -2.16 -0.82", "imaginary_wavenumber_cm⁻¹": 94}, "end": {"metals_about_the_emptied_site": "Sn3"}, "end_over_the_start_eV": {"r²SCAN": 0.96, "HSE06": 1.17, "DD-PBE0": 1.19, "HISS": 1.44, "HSE06, relaxed": 1.16}, "barrier_eV": {"r²SCAN": 1.13, "HSE06": 1.29, "DD-PBE0": 1.3, "HISS": 1.5, "HSE06, relaxed": 1.27}, "barrier's_range_across_methods": {"eV": 0.37, "percent_of_their_mean": 28}, "zero-point_change_eV": -0.06, "rates": {"100 °C": {"prefactor_THz": 47.0, "log10_of_the_rate_per_second": {"r²SCAN": -1.6, "HSE06": -3.7, "DD-PBE0": -3.9, "HISS": -6.6, "HSE06, relaxed": -3.5}, "range_in_decades": 5.0}, "250 °C": {"prefactor_THz": 37.0, "log10_of_the_rate_per_second": {"r²SCAN": 2.7, "HSE06": 1.2, "DD-PBE0": 1.0, "HISS": -0.9, "HSE06, relaxed": 1.3}, "range_in_decades": 3.5}, "400 °C": {"prefactor_THz": 33.0, "log10_of_the_rate_per_second": {"r²SCAN": 5.1, "HSE06": 3.9, "DD-PBE0": 3.8, "HISS": 2.3, "HSE06, relaxed": 4.0}, "range_in_decades": 2.7}}}]}, {"charge": "0", "start": {"vacant_O_site_in_the_perfect_film": {"its_metals_(and_how_many_O_each_has)": "Sn at 2.03 Å (6 O), Sn at 2.06 Å (6 O), Sn at 2.08 Å (6 O)", "Bader_charge_e": -1.3, "electron's_potential_energy_over_the_mean_at_O_eV": 0.5}, "trapped_electrons": {"of_the_highest_filled_level": "Sn with 4 O has 32% (and gains 1.07 e)"}}, "search": "13 relaxations at neighbouring places, 11 NEBs and 16 saddles", "ionising": "It can give electrons to the conduction band. In r²SCAN the lowest such way found has its top 0.14 eV over the start. That is only an upper bound, and has no rate, since the band lies well over its true edge at this k-point.", "hops": "None with a converged saddle and its electrons trapped all the way was found within about 3.5 eV, which doesn't show that there is none.", "notes": ["The search went on past any minimum in which its electrons stayed on the same two metals, or in the same lone pair of a Sn, Sb or Ge, and counted that as its own site."]}], "note_on_the_runs": "A run of rough relaxations has up to four, with the time of all and the steps of the longest.", "run_times": ["rough r²SCAN relaxations of a search, in our DFT code, 18 runs (155 atoms): 60 to 2,485 s each on 4 vCPUs (AMD EPYC, Intel Xeon).", "rough r²SCAN bands, with their saddles and descents, in our DFT code, 78 runs (155 atoms): 170 to 4,214 s each on 4 vCPUs (AMD EPYC, Intel Xeon).", "r²SCAN saddle search and single point, in our DFT code, 7 runs (155 atoms): 235 to 1,177 s each on 8 vCPUs (AMD EPYC, Intel Xeon).", "single points in HSE06, DD-PBE0, HISS, with the search for lower states, in our DFT code, 12 runs (155 atoms): 34 to 58 s each on one H100.", "HSE06 saddle search and single point, in our DFT code, 6 runs (155 atoms): 26 to 56 s each on one H100.", "r²SCAN relaxation and single point, in our DFT code, 6 runs (155 atoms): 159 to 563 s each on 8 vCPUs (AMD EPYC, Intel Xeon).", "HSE06 relaxation and single point, in our DFT code, 6 runs (155 atoms): 19 to 33 s each on one H100.", "the whole cell's rough r²SCAN force constants, by finite differences, in our DFT code, 9 runs (155 atoms): 141 to 179 s each on one H100.", "single points in r²SCAN, HSE06, DD-PBE0, HISS, with the search for lower states, in our DFT code, 2 runs (155 atoms): 34 to 37 s each on one H100."]}